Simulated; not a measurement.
{"formula": "FrMnAs", "space_group": "P4/nmm", "property": "band gap", "method": {"name": "HSE06, without phonons or spin–orbit coupling, but for the values that name the coupling", "program": "dft", "known_error": "We have no test on such magnets, and in our tests on 44 magnetic insulators of 3d metals HSE06 missed the measured gap by 0.7 eV on average."}, "notes": ["Whether the gap is direct is judged in the zone of the magnetic cell, which is twice as large as the crystal's primitive cell and folds its bands.", "That is with the moments along c, and is only an estimate, since a magnet's band edges may be other states in the two methods.", "The remaining notes are on the crystal's structure and ground state.", "Nearly all the compounds of Fr from which the hull is built are copies of like elements' compounds, so a missing competing phase is likelier than usual.", "r²SCAN+rVV10 can choose the wrong magnetic order, or give one to a crystal that really has none."], "structure": {"origin_choice": 2, "cell": {"a": 4.384, "c": 9.297}, "sites": [["Fr", "2c", 0.25, 0.25, 0.3459], ["Mn", "2a", 0.75, 0.25, 0], ["As", "2c", 0.25, 0.25, 0.8506]], "relaxed_in": "r²SCAN+rVV10", "starting_structure": "a guess, made by putting other elements into another crystal's structure, with its cell estimated from like compounds, by learned potentials and a fit to DFT's volumes"}, "values": {"band_gap_eV": 1.23, "gap_type": "direct", "least_direct_gap_eV": 1.23, "band_gap_with_spin_orbit_eV": 1.19}, "ground_state": {"method": "r²SCAN+rVV10", "program": "dft", "energy_above_hull_meV_per_atom": 0, "band_gap_eV": 0.88, "band_gap_with_spin_orbit_eV": 0.84, "magnetic_order": "antiferromagnetic"}, "notes_on_the_results": {"notes": ["The gap with spin–orbit coupling is HSE06's, less the 0.04 eV that the coupling takes from the gap in r²SCAN+rVV10 on this structure."]}, "run_times": {"this_property": ["HSE06 single point with band energies (12 atoms, 16 k-points, bands at 4 k-points, spin-polarised): 50 s on 32 vCPUs (Intel Xeon).", "HSE06 single point (12 atoms, 16 k-points, spin-polarised): 21 s on 16 vCPUs (Intel Xeon).", "Together these used 32 vCPU-minutes."]}}